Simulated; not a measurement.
{"material": "Pmc2₁ ScAlN₂(010) [wurtzite (10-10)] on Fm-3m PbSe(100)", "family": "junctions of semiconductors and insulators", "design": {"substrate": "PbSe", "film": "ScAlN2", "fit": 1}, "method": "One abrupt interface between two stoichiometric slabs in vacuum, at 0 K, with the film strained to the substrate. Indices are on the axes of each space group's standard setting. Each crystal was relaxed beforehand in r²SCAN+rVV10 in VASP. The learned potential PET-MAD ranked its faces and endings, and with D3 chose the arrangement, and but for magnetic metals and some other magnets set the film's thinning and inner displacements and each slab's far face, which DFT holds as they are. r²SCAN+rVV10 in our DFT code (PAW, 480 eV, dipole correction) relaxed up to 6 Å on each side of the interface, and the same atoms of each slab alone, for up to three pairs of endings. The values are those of the pair with the highest work of separation less the cost of its two cuts, which is the potential's less what the bare slabs gain in DFT. Band edges are those of the unstrained bulk crystals in HSE06, plus any spin–orbit shift, lined up by the atoms' potentials in each slab's middle, and followed to the interface along any field there. The spin–orbit shifts of PbSe are HSE06's own, on that build. They're how far the whole zone's edges move, against the mean potential, when the coupling is turned on.", "check_against_measurements": {"summary": "The valence offsets were compared with published measurements on 103 pairs, whatever face was measured, and the conduction offsets on 40, many of them derived from measured gaps. They were 0.91 and 0.93 eV off (root mean square). Half of the valence offsets were within 0.38 eV, but 19 missed by over 1 eV, and the worst by 3.9 eV. Sorted afterwards, those with a face that is said to be made neutral by a partly filled plane, or with a warning of a field, did no better than predicting no change, and those with a gap of over 6 eV were about 1.2 eV off. The work and the dipole are unchecked. About a fifth of the library was added after this comparison: most of its magnets, ordered alloys and semimetals, every crystal of over 24 atoms, and those with Pr, Nd or a noble gas.", "properties": {"valence offset": {"bar": "missed, with a mean error in a change of 0.92 eV, against a bar of 0.35 and 1.76 for predicting no change", "least_change_taken_as_resolved": "0.95 eV"}, "conduction offset": {"bar": "missed, with a mean error in a change of 0.70 eV, against a bar of 0.35 and 1.42 for predicting no change", "least_change_taken_as_resolved": "0.95 eV"}}}, "known_limit": "Our DFT code often warns that a k-mesh, which is shifted off Γ, lacks the crystal's symmetry. For 107 bulk crystals with that warning, the HSE06 gaps were within 0.1 eV of VASP's. Its effect on the slabs is untested.", "warnings": ["Under this face, ScAlN₂'s ordered cell has planes with unlike shares of Sc and Al, where a random alloy's are alike. So its bare levels and the values belong to this ordering and ending, and needn't be the alloy's.", "ScAlN₂ is a small ordered cell, which stands for a crystal whose mixed atoms are usually disordered. Its gap and band edges may differ from a random one's by a few tenths of an eV.", "Nothing tests how far the two crystals would react in time, or whether this interface could be grown. Other faces, endings or oxygen contents can give very different values."], "caution": "Some of these results are doubtful; see the notes after them.", "substrate": {"formula": "PbSe", "space_group": "Fm-3m", "lattice_lengths_A": [6.145, 6.145, 6.145], "face": "(100)", "cells_in_the_ending": 1, "outer_planes_before_relaxing": "PbSe, PbSe at 3.1 Å", "on_the_relaxed_bare_face": "each element's outermost atom lies at a depth of 0.0 Å for Se and 0.1 Å for Pb", "hse06_gap_eV": 0.15, "r2scan_rvv10_gap_without_spin_orbit_coupling_eV": 0.57, "spin_orbit_coupling_included": true, "bare_ionisation_energy_eV": 4.53, "bare_electron_affinity_eV": 4.37}, "film": {"formula": "ScAlN2", "space_group": "Pmc2_1", "lattice_lengths_A": [3.322, 5.916, 4.934], "face": "(010)", "cells_in_the_ending": 1, "outer_planes_before_relaxing": "ScN, AlN at 1.0 Å, AlN at 2.8 Å", "on_the_relaxed_bare_face": "each element's outermost atom lies at a depth of 0.0 Å for Sc, 0.0 Å for N and 0.9 Å for Al", "note": "The lattice lengths are the unstrained crystal's, and the bare levels the strained film's.", "hse06_gap_eV": 4.21, "r2scan_rvv10_gap_without_spin_orbit_coupling_eV": 3.37, "spin_orbit_coupling_included": false, "bare_ionisation_energy_eV": 4.48, "bare_electron_affinity_eV": 0.27}, "fit": "6 cells of ScAlN₂(010) on 5 of PbSe(100), with [100] along [01-3], in 94.4 Å² and 272 atoms; the film is strained by −1.5% and −2.5% in the plane and +2.0% along its normal", "values": {"valence_offset_eV": -1.28, "conduction_offset_eV": 2.78, "work_of_separation_J_per_m2": 1.21, "shortest_distance_across_A": 2.39, "interface_dipole_eV": -1.33, "alignment": "straddling (type I), with the lower conduction edge in PbSe and the higher valence edge in PbSe"}, "standard_errors": {}, "definitions": {"valence_offset_eV": "The film's valence edge less the substrate's.", "conduction_offset_eV": "The film's conduction edge less the substrate's.", "work_of_separation_J_per_m2": "The energy to part the interface into two relaxed slabs, with the film still strained.", "shortest_distance_across_A": "The shortest distance between an atom of the substrate and one of the film.", "interface_dipole_eV": "How far joining raises the film's levels against the substrate's, from where a common vacuum level puts them."}, "search": ["the learned potential PET-MAD, with D3's dispersion, relaxed 32 placings, and has a work of separation of 1.27 J/m² for this one", "PbSe ends, before relaxing and in one cell of its face, in PbSe, PbSe at 3.1 Å", "ScAlN₂ ends, before relaxing and in one cell of its face, in ScN, AlN at 1.0 Å, AlN at 2.8 Å", "ScAlN₂'s indices are on its ordered cell's axes, and its (010) is the (10-10) face of its parent wurtzite"], "other_endings": [], "bonding": "shortest distance across 2.39 Å (N–Pb, the film's atom first); contacts within 1.17 times their covalent radii and 0.7 Å of both atoms' shortest: N–Pb 4.2 per nm² at 2.39–2.49 Å, Sc–Se 7.4 per nm² at 2.72–3.29 Å, Sc–Pb 1.1 per nm² at 3.36 Å", "structure": {"cell_A": [[4.345, 8.69, 0.0], [-8.69, 4.345, 0.0], [0.0, 0.0, 60.48]], "symbols": "Pb Se Pb Se Pb Se Pb Se Pb Se Pb Se Pb Se Pb Se Pb Se Pb Se Pb Se Pb Se Pb Se Pb Se Pb Se Pb Se Pb Se Pb Se Pb Se Pb Se Pb Se Pb Se Pb Se Pb Se Pb Se Pb Se Pb Se Pb Se Pb Se Pb Se Pb Se Pb Se Pb Se Pb Se Pb Se Pb Se Pb Se Pb Se Pb Se Pb Se Sc N Al N N Al N Sc Sc N Al N N Al N Sc Sc N Al N N Al N Sc Sc N Al N N Al N Sc Sc N Al N N Al N Sc Sc N Al N N Al N Sc Sc N Al N N Al N Sc Sc N Al N N Al N Sc Sc N Al N N Al N Sc Sc N Al N N Al N Sc Sc N Al N N Al N Sc Sc N Al N N Al N Sc Sc N Al N N Al N Sc Sc N Al N N Al N Sc Sc N Al N N Al N Sc Sc N Al N N Al N Sc Sc N Al N N Al N Sc Sc N Al N N Al N Sc Sc N Al N N Al N Sc Sc N Al N N Al N Sc Sc N Al N N Al N Sc Sc N Al N N Al N Sc Sc N Al N N Al N Sc Sc N Al N N Al N Sc", "substrate_atoms": 80, "positions_from_the_learned_potential_A": [[-2.18, 6.52, 7.19], [-4.35, 4.34, 7.17], [-4.35, 4.34, 10.07], [-2.18, 6.51, 10.08], [-2.17, 6.52, 13.28], [-4.35, 4.35, 13.28], [-4.35, 4.35, 16.35], [-2.17, 6.52, 16.35], [-2.17, 6.52, 19.42], [-4.35, 4.35, 19.42], [-4.35, 4.35, 22.5], [-2.17, 6.52, 22.5], [-2.2, 6.59, 25.52], [-4.36, 4.36, 25.5], [-4.31, 3.83, 28.18], [-3.06, 6.28, 28.98], [-2.18, 10.86, 7.19], [-4.35, 8.68, 7.17], [-4.35, 8.69, 10.07], [-2.18, 10.86, 10.08], [-2.17, 10.86, 13.28], [-4.35, 8.69, 13.28], [-4.35, 8.69, 16.35], [-2.17, 10.86, 16.35], [-2.17, 10.86, 19.42], [-4.35, 8.69, 19.42], [-4.35, 8.69, 22.5], [-2.17, 10.86, 22.5], [-2.24, 10.71, 25.48], [-4.36, 8.69, 25.5], [-4.72, 8.61, 29.01], [-1.88, 9.9, 28.87], [-6.52, 6.52, 7.19], [-4.35, 13.03, 7.17], [4.34, 8.69, 10.07], [-6.52, 6.51, 10.08], [-6.52, 6.52, 13.28], [0.0, 0.0, 13.28], [0.0, 0.0, 16.35], [-6.52, 6.52, 16.35], [-6.52, 6.52, 19.42], [0.0, 0.0, 19.42], [0.0, 0.0, 22.5], [-6.52, 6.52, 22.5], [-6.76, 6.65, 25.81], [-8.64, 4.32, 25.52], [-7.44, 3.74, 29.21], [-7.19, 7.05, 28.78], [2.17, 6.52, 7.19], [-0.0, 4.34, 7.17], [-0.0, 4.34, 10.07], [2.17, 6.51, 10.08], [2.17, 6.52, 13.28], [0.0, 4.35, 13.28], [0.0, 4.35, 16.35], [2.17, 6.52, 16.35], [2.17, 6.52, 19.42], [0.0, 4.35, 19.42], [0.0, 4.35, 22.5], [2.17, 6.52, 22.5], [2.17, 6.56, 25.49], [-0.05, 4.42, 25.47], [-0.68, 4.67, 29.24], [2.96, 7.02, 29.08], [-2.18, 2.17, 7.19], [-0.0, 8.68, 7.17], [-0.0, 8.69, 10.07], [-2.18, 2.17, 10.08], [-2.17, 2.17, 13.28], [0.0, 8.69, 13.28], [0.0, 8.69, 16.35], [-2.17, 2.17, 16.35], [-2.17, 2.17, 19.42], [0.0, 8.69, 19.42], [0.0, 8.69, 22.5], [-2.17, 2.17, 22.5], [-2.08, 2.09, 25.47], [0.02, 8.66, 25.5], [0.72, 8.71, 29.19], [-2.06, 2.28, 28.33], [-6.09, 6.09, 53.31], [-3.59, 4.84, 53.28], [-4.66, 3.57, 52.39], [-6.38, 4.43, 52.23], [-4.22, 3.35, 50.57], [-2.54, 2.51, 50.44], [-5.83, 5.96, 49.48], [-3.9, 5.0, 49.44], [-6.07, 6.08, 47.36], [-3.66, 4.88, 47.31], [-4.71, 3.59, 46.34], [-6.39, 4.43, 46.21], [-4.22, 3.34, 44.56], [-2.54, 2.5, 44.43], [-5.83, 5.96, 43.46], [-3.9, 4.99, 43.41], [-6.07, 6.08, 41.32], [-3.66, 4.88, 41.27], [-4.71, 3.59, 40.3], [-6.39, 4.43, 40.17], [-4.22, 3.34, 38.52], [-2.54, 2.5, 38.4], [-5.83, 5.96, 37.42], [-3.9, 4.99, 37.37], [-6.06, 6.11, 35.31], [-3.63, 4.89, 35.24], [-4.66, 3.61, 34.25], [-6.35, 4.43, 34.21], [-4.18, 3.4, 32.41], [-2.48, 2.57, 32.26], [-5.85, 6.0, 31.6], [-4.01, 5.17, 31.37], [-1.75, 3.92, 53.31], [0.76, 2.67, 53.28], [-0.32, 1.4, 52.39], [-2.04, 2.26, 52.23], [0.13, 1.18, 50.57], [-6.89, 4.68, 50.44], [-1.48, 3.79, 49.48], [0.44, 2.83, 49.44], [-1.73, 3.91, 47.36], [0.68, 2.7, 47.31], [-0.37, 1.41, 46.34], [-2.05, 2.26, 46.21], [0.12, 1.17, 44.56], [-6.89, 4.67, 44.43], [-1.49, 3.79, 43.46], [0.44, 2.82, 43.41], [-1.73, 3.91, 41.32], [0.68, 2.7, 41.27], [-0.37, 1.41, 40.3], [-2.05, 2.26, 40.17], [0.12, 1.17, 38.52], [-6.89, 4.67, 38.4], [-1.49, 3.79, 37.42], [0.44, 2.82, 37.37], [-1.71, 3.93, 35.29], [0.69, 2.73, 35.24], [-0.38, 1.46, 34.28], [-2.06, 2.3, 34.09], [0.11, 1.16, 32.51], [-6.87, 4.69, 32.46], [-1.25, 3.79, 31.38], [0.7, 2.74, 31.4], [-3.19, 11.89, 53.31], [-0.69, 10.64, 53.28], [-1.77, 9.36, 52.39], [-3.49, 10.22, 52.23], [-1.32, 9.14, 50.57], [0.35, 8.3, 50.44], [-2.93, 11.76, 49.48], [-1.0, 10.79, 49.44], [-3.18, 11.87, 47.36], [-0.76, 10.67, 47.31], [-1.82, 9.38, 46.34], [-3.5, 10.22, 46.21], [-1.33, 9.13, 44.56], [0.35, 8.29, 44.43], [-2.94, 11.75, 43.46], [-1.01, 10.79, 43.41], [-3.18, 11.87, 41.32], [-0.76, 10.67, 41.27], [-1.82, 9.38, 40.3], [-3.5, 10.22, 40.17], [-1.33, 9.13, 38.52], [0.35, 8.29, 38.4], [-2.94, 11.75, 37.42], [-1.01, 10.79, 37.37], [-3.17, 11.9, 35.31], [-0.73, 10.69, 35.23], [-1.81, 9.41, 34.3], [-3.49, 10.25, 34.14], [-1.34, 9.16, 32.51], [0.34, 8.31, 32.42], [-2.91, 11.8, 31.47], [-1.02, 10.78, 31.39], [1.15, 9.71, 53.31], [3.66, 8.46, 53.28], [2.58, 7.19, 52.39], [0.86, 8.05, 52.23], [3.02, 6.97, 50.57], [-3.99, 10.48, 50.44], [1.41, 9.59, 49.48], [3.34, 8.62, 49.44], [1.17, 9.7, 47.36], [3.58, 8.5, 47.31], [2.53, 7.21, 46.34], [0.85, 8.05, 46.21], [3.02, 6.96, 44.56], [-3.99, 10.47, 44.43], [1.41, 9.58, 43.46], [3.34, 8.61, 43.41], [1.17, 9.7, 41.32], [3.58, 8.5, 41.27], [2.53, 7.21, 40.3], [0.85, 8.05, 40.17], [3.02, 6.96, 38.52], [-3.99, 10.47, 38.4], [1.41, 9.58, 37.42], [3.34, 8.61, 37.37], [1.19, 9.75, 35.29], [3.59, 8.54, 35.25], [2.54, 7.24, 34.32], [0.86, 8.08, 34.18], [3.02, 6.97, 32.54], [-3.97, 10.45, 32.35], [1.38, 9.56, 31.4], [3.28, 8.61, 31.43], [-4.64, 8.99, 53.31], [-2.14, 7.74, 53.28], [-3.22, 6.47, 52.39], [-4.93, 7.33, 52.23], [-2.77, 6.24, 50.57], [-1.09, 5.41, 50.44], [-4.38, 8.86, 49.48], [-2.45, 7.9, 49.44], [-4.63, 8.98, 47.36], [-2.21, 7.77, 47.31], [-3.26, 6.48, 46.34], [-4.95, 7.33, 46.21], [-2.77, 6.24, 44.56], [-1.09, 5.4, 44.43], [-4.38, 8.86, 43.46], [-2.46, 7.89, 43.41], [-4.63, 8.98, 41.32], [-2.21, 7.77, 41.27], [-3.26, 6.48, 40.3], [-4.95, 7.33, 40.17], [-2.77, 6.24, 38.52], [-1.09, 5.4, 38.4], [-4.38, 8.86, 37.42], [-2.46, 7.89, 37.37], [-4.61, 9.02, 35.32], [-2.19, 7.8, 35.26], [-3.24, 6.52, 34.3], [-4.91, 7.37, 34.21], [-2.75, 6.27, 32.51], [-1.05, 5.41, 32.39], [-4.3, 8.82, 31.4], [-2.35, 7.85, 31.3], [-0.3, 6.82, 53.31], [2.21, 5.57, 53.28], [1.13, 4.29, 52.39], [-0.59, 5.15, 52.23], [1.57, 4.07, 50.57], [-5.44, 7.58, 50.44], [-0.03, 6.69, 49.48], [1.89, 5.72, 49.44], [-0.28, 6.8, 47.36], [2.13, 5.6, 47.31], [1.08, 4.31, 46.34], [-0.6, 5.15, 46.21], [1.57, 4.06, 44.56], [-5.44, 7.57, 44.43], [-0.04, 6.68, 43.46], [1.89, 5.72, 43.41], [-0.28, 6.8, 41.32], [2.13, 5.6, 41.27], [1.08, 4.31, 40.3], [-0.6, 5.15, 40.17], [1.57, 4.06, 38.52], [-5.44, 7.57, 38.4], [-0.04, 6.68, 37.42], [1.89, 5.72, 37.37], [-0.27, 6.83, 35.32], [2.15, 5.63, 35.26], [1.1, 4.35, 34.29], [-0.58, 5.19, 34.17], [1.63, 4.14, 32.51], [-5.38, 7.62, 32.43], [-0.04, 6.73, 31.43], [1.86, 5.81, 31.37]], "relaxed_positions_A": [[-2.18, 6.52, 7.19], [-4.35, 4.34, 7.17], [-4.35, 4.34, 10.07], [-2.18, 6.51, 10.08], [-2.17, 6.52, 13.28], [-4.35, 4.35, 13.28], [-4.35, 4.35, 16.35], [-2.17, 6.52, 16.35], [-2.17, 6.52, 19.42], [-4.35, 4.35, 19.42], [-4.35, 4.35, 22.5], [-2.17, 6.52, 22.5], [-2.16, 6.6, 25.5], [-4.39, 4.34, 25.55], [-4.34, 3.87, 28.24], [-2.99, 6.33, 28.95], [-2.18, 10.86, 7.19], [-4.35, 8.68, 7.17], [-4.35, 8.69, 10.07], [-2.18, 10.86, 10.08], [-2.17, 10.86, 13.28], [-4.35, 8.69, 13.28], [-4.35, 8.69, 16.35], [-2.17, 10.86, 16.35], [-2.17, 10.86, 19.42], [-4.35, 8.69, 19.42], [-4.35, 8.69, 22.5], [-2.17, 10.86, 22.5], [-2.24, 10.73, 25.47], [-4.38, 8.68, 25.51], [-4.7, 8.62, 28.96], [-1.86, 9.96, 28.8], [-6.52, 6.52, 7.19], [-4.35, 13.03, 7.17], [4.34, 8.69, 10.07], [-6.52, 6.51, 10.08], [-6.52, 6.52, 13.28], [0.0, 0.0, 13.28], [0.0, 0.0, 16.35], [-6.52, 6.52, 16.35], [-6.52, 6.52, 19.42], [0.0, 0.0, 19.42], [0.0, 0.0, 22.5], [-6.52, 6.52, 22.5], [-6.71, 6.62, 25.69], [-8.66, 4.31, 25.55], [-7.46, 3.78, 29.17], [-7.15, 7.07, 28.8], [2.17, 6.52, 7.19], [-0.0, 4.34, 7.17], [-0.0, 4.34, 10.07], [2.17, 6.51, 10.08], [2.17, 6.52, 13.28], [0.0, 4.35, 13.28], [0.0, 4.35, 16.35], [2.17, 6.52, 16.35], [2.17, 6.52, 19.42], [0.0, 4.35, 19.42], [0.0, 4.35, 22.5], [2.17, 6.52, 22.5], [2.17, 6.54, 25.47], [-0.05, 4.41, 25.49], [-0.67, 4.62, 29.17], [2.95, 7.02, 29.04], [-2.18, 2.17, 7.19], [-0.0, 8.68, 7.17], [-0.0, 8.69, 10.07], [-2.18, 2.17, 10.08], [-2.17, 2.17, 13.28], [0.0, 8.69, 13.28], [0.0, 8.69, 16.35], [-2.17, 2.17, 16.35], [-2.17, 2.17, 19.42], [0.0, 8.69, 19.42], [0.0, 8.69, 22.5], [-2.17, 2.17, 22.5], [-2.08, 2.08, 25.48], [0.01, 8.66, 25.53], [0.68, 8.64, 29.2], [-2.11, 2.26, 28.37], [-6.07, 6.1, 53.29], [-3.57, 4.84, 53.27], [-4.65, 3.57, 52.38], [-6.37, 4.43, 52.21], [-4.2, 3.35, 50.55], [-2.53, 2.51, 50.42], [-5.81, 5.97, 49.47], [-3.88, 5.0, 49.42], [-6.06, 6.08, 47.34], [-3.64, 4.88, 47.29], [-4.7, 3.59, 46.32], [-6.38, 4.43, 46.19], [-4.21, 3.34, 44.54], [-2.53, 2.5, 44.42], [-5.82, 5.96, 43.44], [-3.89, 5.0, 43.39], [-6.06, 6.08, 41.31], [-3.64, 4.88, 41.26], [-4.7, 3.59, 40.29], [-6.38, 4.43, 40.16], [-4.21, 3.34, 38.51], [-2.53, 2.5, 38.38], [-5.82, 5.96, 37.41], [-3.89, 5.0, 37.36], [-6.05, 6.11, 35.29], [-3.62, 4.89, 35.22], [-4.65, 3.61, 34.23], [-6.35, 4.43, 34.19], [-4.17, 3.4, 32.39], [-2.47, 2.57, 32.24], [-5.82, 5.99, 31.6], [-4.0, 5.16, 31.32], [-1.73, 3.92, 53.29], [0.78, 2.67, 53.27], [-0.3, 1.4, 52.38], [-2.02, 2.26, 52.21], [0.14, 1.18, 50.55], [-6.87, 4.69, 50.42], [-1.47, 3.79, 49.47], [0.46, 2.83, 49.42], [-1.71, 3.91, 47.34], [0.7, 2.71, 47.29], [-0.35, 1.42, 46.32], [-2.03, 2.26, 46.19], [0.14, 1.17, 44.54], [-6.87, 4.67, 44.42], [-1.47, 3.79, 43.44], [0.46, 2.82, 43.39], [-1.71, 3.91, 41.31], [0.7, 2.71, 41.26], [-0.35, 1.42, 40.29], [-2.03, 2.26, 40.16], [0.14, 1.17, 38.51], [-6.87, 4.67, 38.38], [-1.47, 3.79, 37.41], [0.46, 2.82, 37.36], [-1.7, 3.93, 35.27], [0.71, 2.72, 35.22], [-0.37, 1.46, 34.26], [-2.05, 2.31, 34.08], [0.12, 1.15, 32.49], [-6.86, 4.69, 32.44], [-1.24, 3.79, 31.38], [0.7, 2.75, 31.38], [-3.18, 11.89, 53.29], [-0.67, 10.64, 53.27], [-1.75, 9.37, 52.38], [-3.47, 10.23, 52.21], [-1.31, 9.14, 50.55], [0.37, 8.31, 50.42], [-2.92, 11.76, 49.47], [-0.99, 10.8, 49.42], [-3.16, 11.88, 47.34], [-0.75, 10.67, 47.29], [-1.8, 9.38, 46.32], [-3.48, 10.22, 46.19], [-1.31, 9.14, 44.54], [0.37, 8.3, 44.42], [-2.92, 11.76, 43.44], [-0.99, 10.79, 43.39], [-3.16, 11.88, 41.31], [-0.75, 10.67, 41.26], [-1.8, 9.38, 40.29], [-3.48, 10.22, 40.16], [-1.31, 9.14, 38.51], [0.37, 8.3, 38.38], [-2.92, 11.76, 37.41], [-0.99, 10.79, 37.36], [-3.16, 11.89, 35.29], [-0.72, 10.69, 35.22], [-1.81, 9.42, 34.27], [-3.48, 10.26, 34.12], [-1.33, 9.18, 32.48], [0.35, 8.32, 32.41], [-2.89, 11.8, 31.45], [-1.01, 10.8, 31.34], [1.17, 9.72, 53.29], [3.67, 8.47, 53.27], [2.59, 7.19, 52.38], [0.88, 8.05, 52.21], [3.04, 6.97, 50.55], [-3.98, 10.48, 50.42], [1.43, 9.59, 49.47], [3.36, 8.62, 49.42], [1.18, 9.7, 47.34], [3.6, 8.5, 47.29], [2.55, 7.21, 46.32], [0.87, 8.05, 46.19], [3.04, 6.96, 44.54], [-3.97, 10.47, 44.42], [1.43, 9.58, 43.44], [3.35, 8.62, 43.39], [1.18, 9.7, 41.31], [3.6, 8.5, 41.26], [2.55, 7.21, 40.29], [0.87, 8.05, 40.16], [3.04, 6.96, 38.51], [-3.97, 10.47, 38.38], [1.43, 9.58, 37.41], [3.35, 8.62, 37.36], [1.2, 9.75, 35.27], [3.61, 8.53, 35.23], [2.55, 7.24, 34.29], [0.87, 8.08, 34.17], [3.03, 6.98, 32.51], [-3.96, 10.46, 32.32], [1.4, 9.55, 31.4], [3.29, 8.62, 31.38], [-4.63, 8.99, 53.29], [-2.12, 7.74, 53.27], [-3.2, 6.47, 52.38], [-4.92, 7.33, 52.21], [-2.75, 6.25, 50.55], [-1.08, 5.41, 50.42], [-4.36, 8.86, 49.47], [-2.44, 7.9, 49.42], [-4.61, 8.98, 47.34], [-2.2, 7.78, 47.29], [-3.25, 6.49, 46.32], [-4.93, 7.33, 46.19], [-2.76, 6.24, 44.54], [-1.08, 5.4, 44.42], [-4.37, 8.86, 43.44], [-2.44, 7.89, 43.39], [-4.61, 8.98, 41.31], [-2.2, 7.78, 41.26], [-3.25, 6.49, 40.29], [-4.93, 7.33, 40.16], [-2.76, 6.24, 38.51], [-1.08, 5.4, 38.38], [-4.37, 8.86, 37.41], [-2.44, 7.89, 37.36], [-4.6, 9.02, 35.29], [-2.17, 7.8, 35.24], [-3.23, 6.52, 34.27], [-4.9, 7.37, 34.19], [-2.75, 6.27, 32.48], [-1.05, 5.41, 32.36], [-4.29, 8.82, 31.39], [-2.37, 7.86, 31.28], [-0.28, 6.82, 53.29], [2.22, 5.57, 53.27], [1.15, 4.3, 52.38], [-0.57, 5.16, 52.21], [1.59, 4.07, 50.55], [-5.42, 7.58, 50.42], [-0.02, 6.69, 49.47], [1.91, 5.73, 49.42], [-0.26, 6.81, 47.34], [2.15, 5.6, 47.29], [1.1, 4.31, 46.32], [-0.58, 5.16, 46.19], [1.59, 4.07, 44.54], [-5.42, 7.57, 44.42], [-0.02, 6.69, 43.44], [1.91, 5.72, 43.39], [-0.26, 6.81, 41.31], [2.15, 5.6, 41.26], [1.1, 4.31, 40.29], [-0.58, 5.16, 40.16], [1.59, 4.07, 38.51], [-5.42, 7.57, 38.38], [-0.02, 6.69, 37.41], [1.91, 5.72, 37.36], [-0.26, 6.83, 35.3], [2.16, 5.63, 35.25], [1.1, 4.35, 34.27], [-0.58, 5.19, 34.15], [1.64, 4.14, 32.5], [-5.37, 7.62, 32.4], [-0.0, 6.73, 31.43], [1.87, 5.8, 31.34]], "largest_force_eV_per_A": 0.053}, "notes_on_the_results": {"warnings": ["Spin–orbit coupling may close or invert PbSe's gap, so its edges may be out by a few tenths of an eV.", "The joined cell has rearranged, moving an atom of Pb in PbSe by 1.5 Å, and another search could end elsewhere.", "The comparison with measurements had no search of the whole zone, and took every spin–orbit shift from r²SCAN, so it doesn't test how the edges of PbSe are found here."]}, "run_times": ["structure search with the learned potential PET-MAD and D3 (272 atoms): 529 s on 16 vCPUs (AMD EPYC).", "r²SCAN+rVV10 potentials and edges of a bulk crystal in our DFT code, 2 runs (2 to 8 atoms): 4 s each on 16 vCPUs (AMD EPYC).", "HSE06 band edges of a bulk crystal in our DFT code, 2 runs (2 to 8 atoms): 5 to 6 s each on 16 vCPUs (AMD EPYC).", "r²SCAN+rVV10 relaxation of a slab in our DFT code, 3 runs (80 to 272 atoms): 41 to 1,972 s each on 16 vCPUs (AMD EPYC).", "r²SCAN+rVV10 single point of a slab in our DFT code, 3 runs (80 to 272 atoms): 24 to 498 s each on 16 vCPUs (AMD EPYC).", "HSE06 band edges of PbSe, at listed points and over the zone, in our DFT code (2 atoms): 9 s on 16 vCPUs (Intel Xeon).", "HSE06 band edges of PbSe over the zone, without and with spin–orbit coupling, each started from r²SCAN, in our DFT code (2 atoms): 41 s on 16 vCPUs (Intel Xeon).", "HSE06 band edges of ScAlN₂, at listed points and over the zone, in our DFT code (8 atoms): 7 s on 16 vCPUs (Intel Xeon)."]}